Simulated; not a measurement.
{"formula": "Eu4Pu3O12", "space_group": "P1", "property": "a calculation that gave no result", "of": {"calculation": "relaxation and ground state"}, "method": {"name": "r²SCAN+U (U = 1 eV on Pu)", "program": "dft"}, "structure": {"left_out_as_possibly_compressed": true, "relaxed_in": null, "starting_structure": "a guess, made by putting other elements into another crystal's structure, and relaxing or resizing it with learned potentials"}, "notes_on_the_results": {"notes": ["It was stopped before it finished."]}, "run_times": {"relaxation_and_ground_state": ["The learned potential PET-OMat, first guess at the structure, which DFT may not use (19 atoms): 14 s on 4 vCPUs (AMD EPYC).", "r²SCAN+U single point, 32 runs (spin-polarised): from 3.6 min to 37 min (both of those: 19 atoms, 120 k-points, light settings) on 16 vCPUs, summing to 7.2 h.", "r²SCAN+U single point, 25 runs (spin-polarised): from 18 min to 99 min (both of those: 38 atoms, 60 k-points, light settings) on 32 vCPUs, summing to 20 h.", "r²SCAN+U search for the lowest filling of the orbitals (19 atoms, 12 k-points, spin-polarised, light settings): 14 min on 4 vCPUs (Intel Xeon).", "r²SCAN+U relaxation, with its SCF unconverged, 2 runs (19 atoms, spin-polarised): 28 min (392 k-points) and 60 min (168 k-points, 4 steps) on 16 vCPUs (Intel Xeon).", "r²SCAN+U relaxation (19 atoms, 168 k-points, spin-polarised, 9 steps): 93 min on 32 vCPUs (Intel Xeon).", "r²SCAN+U single point, with its SCF unconverged, 32 runs (spin-polarised): from 9.3 min to 37 min (both of those: 38 atoms, 60 k-points, light settings) on 16 vCPUs, summing to 11 h.", "Together these used 1009 vCPU-hours."]}}